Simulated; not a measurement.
{"property": "nucleation of a metal on a surface: a small cluster, flat against heaped", "metal": "Ag", "atoms": 5, "substrate": "TiN(111), with a full layer of F in the places of the next N", "series": ["Ag clusters on TiN(111), with a full layer of F in the places of the next N, by the number of atoms", "Clusters of 5 atoms on TiN(111), with a full layer of F in the places of the next N, by the metal", "Clusters of 5 Ag atoms, by the substrate"], "slab": "The slab was cut from the bulk crystal, with 7 atomic layers, of which 4 are Ti. The lowest 3 are held at the bulk's places. A held layer of O covers its back. Its cell has 108 atoms. The full, ordered layer is an idealised ending.", "method": "Plane-wave PAW DFT, with a dipole correction, a 3×3 k-mesh and 0.15 eV of Gaussian smearing, from which the energies are extrapolated to none. r²SCAN+rVV10 (cutoff 570 eV) chose the structures. RPBE (510 eV) and PBEsol (510 eV) relaxed those again wherever they give a value, with no wider search. All are on r²SCAN+rVV10's lattice. In the DFT code each final energy had a search for lower electronic states with collinear spins, which doesn't try every magnetic order. There is no spin–orbit, zero-point or thermal term, and no vibrations were calculated. The free atom is in each method's lowest state, which needn't be the real atom's.", "search": "The learned potentials PET-MAD-S v1.6.0 and PET-OMat-S v1.0.0 (with D3) and a third one relaxed 550 random, grown and altered starts, and any that split or came within 4.3 Å of its periodic image was dropped. r²SCAN+rVV10 at 450 eV on a 2×2 k-mesh shifted off Γ began to relax 19 of their low structures, and went on with 8, of which 4 had the full settings. A potential also chose some of the relaxations' steps, but every structure here ends on DFT's own forces (at most 0.06 eV/Å, or 0.08 in the other relaxed methods).", "definitions": "A cluster is heaped if an atom sits on top of others, or stands over 1.2 Å above one and clearly further from the slab, so an upright one counts. Any other is called flat, and can be tilted, puckered or even three-dimensional. Either may be a saddle. One under which a bond of the slab has parted counts apart, as reacted. Reactions, alloying and defects weren't searched for. But for their difference, the energies are of the lower of flat and heaped, and a positive binding is a gain.", "known_errors": "This method missed our own marks against measurements. In r²SCAN+rVV10, dimers' binding on metals had a median error of 47% (0.09 eV; always guessing the measured median gives 34%), too strong in 6 of 14, with the right sign in 10 of 11 changes over 0.1 eV. Lone atoms' binding, nearly all on metals, had a median error of 26% (0.53 eV; always guessing the measured median gives 15%), too strong in 21 of 26, with the right sign in 48 of 62 changes over 0.1 eV. Whether the flat cluster of six is the lower gave the observed wetting in 50 of 59 pairs, and wrongly said 'wets' in 9 and 'does not wet' in 0, while guessing that metals alone are wetted gets 50. No nitride, silica or passivated face was among these. A search of twice the effort from another seed, on 25 random pairs of this sort, ended over 0.1 eV lower for 8 of 129 structures and as much higher for 1 (by at most 1.2 eV, or 11% of that one's binding against free atoms). It found 6 forms that the first hadn't, and missed 3. With a denser mesh (and a metal one layer thicker) or a wider sheet, the binding per atom of 12 clusters of four against free atoms moved by at most 0.09 eV (2%). Heaped less flat moved by at most 0.11 eV (10% of its mean size), but for one case whose new search missed the lowest heap, by 2.0 eV.", "doubts": ["Some of these results are doubtful; see the notes after them."], "energies_eV": {"heaped less flat, for the whole cluster (positive if flat is lower)": {"r²SCAN+rVV10": 0.1, "RPBE": 0.02, "PBEsol": -0.03}, "binding per atom, against lone adatoms": {"r²SCAN+rVV10": 1.35, "RPBE": 1.06, "PBEsol": 1.45}, "binding of the last atom, against a lone adatom": {"r²SCAN+rVV10": 1.85, "RPBE": 1.4, "PBEsol": 1.86}, "energy per atom over the bulk metal": {"r²SCAN+rVV10": 1.61, "RPBE": 0.94, "PBEsol": 1.6}, "binding per atom, against free atoms": {"r²SCAN+rVV10": 1.56, "RPBE": 1.08, "PBEsol": 1.49}, "binding against two clusters, of 3 and 2 atoms": {"r²SCAN+rVV10": 1.96, "RPBE": 1.37, "PBEsol": 1.93}}, "agreement_on_the_sign": {"heaped less flat, for the whole cluster (positive if flat is lower)": "too close to tell, as a value is within 0.05 eV of zero", "binding per atom, against lone adatoms": "all 3 methods agree"}, "structures_in_r²SCAN+rVV10": {"surface_cell_ang": [[10.35, 0.0], [-5.17, 8.96]], "flat": {"shape": "planar", "raised_atoms": 0, "distances_between_neighbours_ang": [2.66, 2.66, 2.66, 2.67, 2.71, 2.71, 2.74], "each_atom's_nearest_in_the_slab_ang": ["F 3.09, F 3.54", "F 2.99, F 3.23, F 3.31", "F 2.85", "F 2.92", "F 3.05, F 3.10"], "heights_over_the_clean_slab's_highest_atom_but_H_ang": [2.92, 2.66, 2.68, 2.8, 2.67], "largest_move_of_a_slab_atom_but_H_ang": 0.05, "bader_charge_e": 0.31, "atoms'_Hirshfeld_moments_muB": [-0.1, -0.2, -0.2, -0.1, -0.1], "moment_of_the_cell_muB": -0.8, "work_function_eV": 4.24, "binding_within_the_cluster_lifted_off_and_frozen_eV": 6.97, "binding_of_that_frozen_cluster_to_the_slab_eV": 0.84, "distance_to_its_periodic_image_ang": 5.8, "atoms_from_its_middle_ang": ["Ag 0.92 -0.12 0.17", "Ag -1.20 1.55 -0.09", "Ag -1.57 -1.16 -0.07", "Ag 0.56 -2.76 0.05", "Ag 1.29 2.50 -0.07"], "nearest_slab_atoms_ang": ["F -2.65 -1.40 -2.69", "F -0.07 -2.91 -2.79", "F -2.65 1.57 -2.70", "F 2.53 1.60 -2.71", "F -0.09 0.09 -2.74", "F -0.08 3.09 -2.79"]}, "heaped": {"shape": "planar", "raised_atoms": 2, "distances_between_neighbours_ang": [2.64, 2.64, 2.68, 2.69, 2.69, 2.69, 2.74], "each_atom's_nearest_in_the_slab_ang": ["F 2.64", "F 2.64", "F 4.58", "F 4.57", "F 2.59"], "heights_over_the_clean_slab's_highest_atom_but_H_ang": [2.44, 2.43, 4.53, 4.54, 2.46], "largest_move_of_a_slab_atom_but_H_ang": 0.05, "bader_charge_e": 0.4, "atoms'_Hirshfeld_moments_muB": [-0.1, -0.1, -0.2, -0.2, -0.1], "moment_of_the_cell_muB": -0.7, "work_function_eV": 3.86, "binding_within_the_cluster_lifted_off_and_frozen_eV": 6.96, "binding_of_that_frozen_cluster_to_the_slab_eV": 0.75, "distance_to_its_periodic_image_ang": 6.3, "atoms_from_its_middle_ang": ["Ag -0.36 2.68 -0.84", "Ag -0.34 -2.68 -0.85", "Ag 0.57 -1.37 1.25", "Ag 0.57 1.37 1.26", "Ag -0.44 0.00 -0.82"], "nearest_slab_atoms_ang": ["F -1.38 0.00 -3.23", "F -1.37 -3.01 -3.26", "F -1.37 3.00 -3.26", "F 1.21 -1.50 -3.28", "F 1.21 1.49 -3.26", "F 1.20 -4.47 -3.25", "F 1.20 4.47 -3.27"]}}, "lone_adatom": {"binding_against_the_free_atom_eV": {"r²SCAN+rVV10": 0.22, "RPBE": 0.02, "PBEsol": 0.04}, "in_r²SCAN+rVV10": {"each_atom's_nearest_in_the_slab_ang": ["F 2.99, F 3.00, F 3.04"], "heights_over_the_clean_slab's_highest_atom_but_H_ang": [2.47], "largest_move_of_a_slab_atom_but_H_ang": 0.01, "bader_charge_e": 0.08, "atoms'_Hirshfeld_moments_muB": [0.8], "moment_of_the_cell_muB": 1.0, "work_function_eV": 4.46}}, "free_atom's_unpaired_electrons": {"r²SCAN+rVV10": 1.0, "RPBE": 1.0, "PBEsol": 1.0}, "bulk_metal_cohesive_energy_eV": {"r²SCAN+rVV10": 3.17, "RPBE": 2.02, "PBEsol": 3.09}, "clean_slab_in_r²SCAN+rVV10": {"work_function_eV": 4.28}, "other_runs": "Those of the lone adatom, the clean slab and the other references are in this pair's record of two atoms, and each smaller cluster's in its own.", "notes_on_the_results": {"doubts": ["With 4 and 5 Ag a learned potential gave a lower structure that came too near its periodic image, such as an endless chain, so a larger cell may hold a lower and longer shape.", "The program questioned the state or energy of the flat cluster in RPBE (unconfirmed_state) and the flat cluster in PBEsol (unconfirmed_state)."]}, "run_times": ["relaxations with a learned potential, and not DFT, 5 runs (113 atoms): 1 to 25 s each on one shared H100.", "search for a cluster's structures on the learned potential PET-MAD-S v1.6.0 (113 atoms): 631 s on 8 vCPUs (AMD EPYC).", "search for a cluster's structures on the learned potential PET-OMat-S v1.0.0 (113 atoms): 496 s on 8 vCPUs (Intel Xeon).", "r²SCAN+rVV10 points of a first look at a cluster, in the DFT code, 8 runs (113 atoms): 96 to 336 s each on 8 vCPUs (AMD EPYC, AMD EPYC 9755, Intel Xeon).", "r²SCAN+rVV10 points of a first look at a cluster (first steps chosen on PET-OMat-S v1.0.0, corrected to them), in the DFT code, 7 runs (113 atoms): 102 to 386 s each on 8 vCPUs (AMD EPYC, AMD EPYC 9755, Intel Xeon).", "r²SCAN+rVV10 points of a first look at a cluster (first steps chosen on PET-MAD-S v1.6.0, corrected to them), in the DFT code, 4 runs (113 atoms): 118 to 269 s each on 8 vCPUs (AMD EPYC, AMD EPYC 9755, Intel Xeon).", "r²SCAN+rVV10 points that relax a cluster (first steps chosen on PET-OMat-S v1.0.0, corrected to them), in the DFT code, 2 runs (113 atoms): 70 to 197 s each on 8 vCPUs (AMD EPYC, Intel Xeon).", "r²SCAN+rVV10 points that relax a cluster, with the search for lower states, in the DFT code, 3 runs (113 atoms): 791 to 1,615 s each on 32 vCPUs (AMD EPYC, Intel Xeon).", "r²SCAN+rVV10 points that relax a cluster, with the search for lower states (first steps chosen on PET-OMat-S v1.0.0, corrected to them), in the DFT code (113 atoms): 1,487 s on 32 vCPUs (AMD EPYC).", "RPBE points that relax a cluster, with the search for lower states, in the DFT code, 2 runs (113 atoms): 626 to 816 s each on 32 vCPUs (AMD EPYC).", "PBEsol points that relax a cluster, with the search for lower states, in the DFT code, 2 runs (113 atoms): 580 to 1,661 s each on 32 vCPUs (AMD EPYC).", "r²SCAN+rVV10 single points of a cluster lifted off its slab, with the search for lower states, in the DFT code, 2 runs (5 atoms): 214 to 250 s each on 8 vCPUs (Intel Xeon)."]}